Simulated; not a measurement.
{"series": "Reactions of TaH2Br3 in the gas: exchange at Ta–Br", "what_changes": "the other molecule", "about": "These values are gathered from the members' own records, and the series may have further members that aren't given here. A pair of members is compared in the methods that have both. The methods disagree on it if two put it in opposite orders, each by more than any stated margin, and it's otherwise too close to tell if one is within that margin. Signs are counted likewise. A percentage is null where the mean size is within the margin. Agreement between methods doesn't show that they're right.", "quantities": [{"quantity": "the reaction's enthalpy at 298 K, in kJ/mol", "methods_and_checks": ["Single points in def2-TZVPD in PySCF, on ωB97X-D3(BJ) structures (or in a few cases ωB97X-V's) that the learned potential OrbMol-v2 proposed, with harmonic thermal terms. Each is one reaction of free molecules in the gas, which was listed by rule, and the pair may react faster in another way. Against measurements on small molecules, ωB97M-V missed three of our five marks. Its reaction enthalpies are off by 7 kJ/mol on average (8%) in 27 cases with no transition metal, which passed, and by 20 (24%) in 14 with one, which missed. Its 16 rates of abstraction are off threefold on average, which passed. Its 12 other rates are off twentyfold, and their changes between like cases by 106%, which missed. The worst are its only two of transition metals: Ti(NMe2)4 with NH3 is ten million times too slow, for no known reason, and Fe(CO)4 with H2, which changes spin, 20,000 times too fast. Its 20 activation energies are off by 7 kJ/mol (42%), which missed. In that order CCSD(T), which lacks that Ti case, is off by 6%, 16%, elevenfold, eightfold and 21%. Four more cases have no calculated rate. Nearly all the rates are of silanes and germanes, and none is of Mo, W, Ru, Rh or Ir, nor of an exchange between centres, a silylation, an addition to an oxo or a transfer of O."], "members": [{"member": "TaH2Br3 + AlH3 → TaH3Br2 + AlH2Br", "note": "Its own record has doubts.", "ωB97M-V": -14.7, "PW6B95-D3(BJ)": -1.5, "PBE0-D3(BJ)": -5.4, "r²SCAN-D4": -1.0}, {"member": "TaH2Br3 + BH3 → TaH3Br2 + BH2Br", "note": "Its own record has doubts.", "ωB97M-V": 58.6, "PW6B95-D3(BJ)": 69.4, "PBE0-D3(BJ)": 64.2, "r²SCAN-D4": 71.0}, {"member": "TaH2Br3 + H2 → TaH3Br2 + HBr", "ωB97M-V": 134.2, "PW6B95-D3(BJ)": 150.5, "PBE0-D3(BJ)": 144.2, "r²SCAN-D4": 155.9}, {"member": "TaH2Br3 + SiH4 → TaH3Br2 + SiH3Br", "ωB97M-V": 63.0, "PW6B95-D3(BJ)": 77.2, "PBE0-D3(BJ)": 72.3, "r²SCAN-D4": 80.3}], "agreement": {"margin": 4.0, "all methods": {"on_each_member's_sign": {"agree": 3, "disagree": 0, "too_close_to_tell": 1}, "on_each_pair's_order": {"agree": 6, "disagree": 0}}, "PW6B95-D3(BJ) against ωB97M-V": {"on_each_member's_sign": {"agree": 3, "disagree": 0, "too_close_to_tell": 1}, "on_each_pair's_order": {"agree": 6, "disagree": 0}, "mean_difference": 13.6, "mean_absolute_difference_as_percent_of_the_mean_size": 20.1, "mean_absolute_difference_in_changes_between_members_as_percent_of_their_mean_size": 3.9}, "PBE0-D3(BJ) against ωB97M-V": {"on_each_member's_sign": {"agree": 4, "disagree": 0}, "on_each_pair's_order": {"agree": 6, "disagree": 0}, "mean_difference": 8.55, "mean_absolute_difference_as_percent_of_the_mean_size": 12.6, "mean_absolute_difference_in_changes_between_members_as_percent_of_their_mean_size": 2.9}, "r²SCAN-D4 against ωB97M-V": {"on_each_member's_sign": {"agree": 3, "disagree": 0, "too_close_to_tell": 1}, "on_each_pair's_order": {"agree": 6, "disagree": 0}, "mean_difference": 16.3, "mean_absolute_difference_as_percent_of_the_mean_size": 24.1, "mean_absolute_difference_in_changes_between_members_as_percent_of_their_mean_size": 7.0}}}, {"quantity": "the enthalpy of the fastest path's highest saddle over the free reactants at 298 K, in kJ/mol", "methods_and_checks": ["Single points in def2-TZVPD in PySCF, on ωB97X-D3(BJ) structures (or in a few cases ωB97X-V's) that the learned potential OrbMol-v2 proposed, with harmonic thermal terms. Each is one reaction of free molecules in the gas, which was listed by rule, and the pair may react faster in another way. Against measurements on small molecules, ωB97M-V missed three of our five marks. Its reaction enthalpies are off by 7 kJ/mol on average (8%) in 27 cases with no transition metal, which passed, and by 20 (24%) in 14 with one, which missed. Its 16 rates of abstraction are off threefold on average, which passed. Its 12 other rates are off twentyfold, and their changes between like cases by 106%, which missed. The worst are its only two of transition metals: Ti(NMe2)4 with NH3 is ten million times too slow, for no known reason, and Fe(CO)4 with H2, which changes spin, 20,000 times too fast. Its 20 activation energies are off by 7 kJ/mol (42%), which missed. In that order CCSD(T), which lacks that Ti case, is off by 6%, 16%, elevenfold, eightfold and 21%. Four more cases have no calculated rate. Nearly all the rates are of silanes and germanes, and none is of Mo, W, Ru, Rh or Ir, nor of an exchange between centres, a silylation, an addition to an oxo or a transfer of O."], "members": [{"member": "TaH2Br3 + AlH3 → TaH3Br2 + AlH2Br", "note": "Its own record has doubts.", "ωB97M-V": -109.3, "PW6B95-D3(BJ)": -120.8, "PBE0-D3(BJ)": -121.5, "r²SCAN-D4": -114.8}, {"member": "TaH2Br3 + H2 → TaH3Br2 + HBr", "ωB97M-V": 128.7, "PW6B95-D3(BJ)": 138.8, "PBE0-D3(BJ)": 131.8, "r²SCAN-D4": 143.1}, {"member": "TaH2Br3 + SiH4 → TaH3Br2 + SiH3Br", "ωB97M-V": 75.8, "PW6B95-D3(BJ)": 73.5, "PBE0-D3(BJ)": 69.3, "r²SCAN-D4": 80.2}], "agreement": {"margin": 4.0, "all methods": {"on_each_member's_sign": {"agree": 3, "disagree": 0}, "on_each_pair's_order": {"agree": 3, "disagree": 0}}, "PW6B95-D3(BJ) against ωB97M-V": {"on_each_member's_sign": {"agree": 3, "disagree": 0}, "on_each_pair's_order": {"agree": 3, "disagree": 0}, "mean_difference": -1.23, "mean_absolute_difference_as_percent_of_the_mean_size": 7.6, "mean_absolute_difference_in_changes_between_members_as_percent_of_their_mean_size": 9.1}, "PBE0-D3(BJ) against ωB97M-V": {"on_each_member's_sign": {"agree": 3, "disagree": 0}, "on_each_pair's_order": {"agree": 3, "disagree": 0}, "mean_difference": -5.2, "mean_absolute_difference_as_percent_of_the_mean_size": 6.9, "mean_absolute_difference_in_changes_between_members_as_percent_of_their_mean_size": 6.4}, "r²SCAN-D4 against ωB97M-V": {"on_each_member's_sign": {"agree": 3, "disagree": 0}, "on_each_pair's_order": {"agree": 3, "disagree": 0}, "mean_difference": 4.43, "mean_absolute_difference_as_percent_of_the_mean_size": 7.7, "mean_absolute_difference_in_changes_between_members_as_percent_of_their_mean_size": 8.4}}}]}